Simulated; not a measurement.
{"formula": "Y4Rh4Ge3", "space_group": "C2/c", "property": "plasma frequency and Fermi velocity", "method": {"name": "r²SCAN", "program": "The DFT code and BoltzTraP2 26.3.1", "known_error": "In our tests on 28 metals, its plasma frequencies missed the measured ones by 13% in the median and were mostly too high, most of all in the magnets Fe and FeSn, at 1.7 and 2.6 times the measured."}, "notes": ["BoltzTraP2 interpolated the bands from 1214 irreducible k-points. The sums over the Fermi surface are at 300 K, without spin–orbit coupling. The plasma frequency is Drude's, unscreened. All electrons are taken to have one mean free path λ, which isn't calculated. Correlations that make electrons heavier are left out."], "values": {"plasma_frequency_eV": 1.85, "rms_fermi_velocity_1e5_m_per_s": 2.47, "resistivity_times_mean_free_path_1e-16_ohm_m2": 38.3, "lowest_plasma_frequency_eV": 1.54, "highest_plasma_frequency_eV": 2.15, "resistivity_times_mean_free_path_along_best_axis_1e-16_ohm_m2": 30.6, "resistivity_times_mean_free_path_along_worst_axis_1e-16_ohm_m2": 49.8}, "structure": {"cell": {"a": 20.975, "b": 5.498, "c": 7.802, "beta": 109.61}, "sites": [["Y", "8f", 0.0671, 0.1489, 0.1665], ["Y", "8f", 0.1715, 0.3834, 0.8982], ["Rh", "8f", 0.0622, 0.3629, 0.516], ["Rh", "8f", 0.2216, 0.1537, 0.3092], ["Ge", "4e", 0, 0.6512, 0.25], ["Ge", "8f", 0.1699, 0.121, 0.5532]], "relaxed_in": "r²SCAN", "starting_structure": "a guess, made by putting other elements into another crystal's structure, and relaxing or resizing it with learned potentials"}, "ground_state": {"method": "r²SCAN", "program": "dft", "energy_above_hull_meV_per_atom": 0, "magnetic_order": "none"}, "notes_on_the_results": {"notes": ["The plasma frequency is 2.15 eV at 24° from [10−1], 1.82 at 27° from [101] and 1.54 along b, with a root mean square of 1.85. On their own k-mesh, these sums have 0.42 states per eV and atom at the Fermi level.", "The resistivity times λ is 30.6 × 10⁻¹⁶ Ω m² at 12° from [10−1], 39.2 at 29° from the normal to the ab plane and 49.8 along b, with a harmonic mean of 38.3."]}, "run_times": {"this_property": ["r²SCAN single point with band energies, 8 runs (22 atoms, 135 k-points): from 27 s (bands at 58 k-points) to 2.0 min (bands at 607 k-points) on 16 vCPUs (Intel Xeon), summing to 9.5 min.", "BoltzTraP2, band interpolation and Boltzmann transport, 4 runs (22 atoms, 9 bands): from 2 s (153 irreducible k-points) to 8 s (1,214 irreducible k-points) on 4 vCPUs (AMD EPYC), summing to 17 s.", "Together these used 2.5 vCPU-hours."]}}